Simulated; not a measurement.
{"formula": "KLa(NH2)4", "space_group": "C2/c", "property": "effective masses", "method": {"name": "r²SCAN without spin–orbit coupling or phonons, as the bare bands' conductivity masses, averaged over each edge's carriers at 300 K", "program": "The DFT code and BoltzTraP2 26.3.1", "known_error": "We have no test on bands as narrow as its holes', whose masses depend strongly on the functional, and whose real carriers often hop as small polarons, while in our tests the electrons' masses of 12 semiconductors were 8% off HSE06's."}, "notes": ["A carrier's mass is the harmonic mean over directions.", "The distance to the next band is the least at one k-point, among the states within 0.1 eV of the edge.", "A density-of-states mass gives the effective density of states at 300 K, and can lie under the conductivity mass where a band isn't parabolic.", "Coordinates of k are in the reciprocal axes of the conventional cell.", "The remaining notes are on the crystal's structure and ground state.", "The gap in r²SCAN is typically 20 to 30% too narrow, by our tests."], "values": {"electron_mass_mₑ": 0.52, "electron_masses_by_direction_mₑ": {"along b": 0.49, "at 7° from a": 0.53, "at 7° from the normal to the ab plane": 0.55}, "electron_density_of_states_mass_mₑ": 0.51, "effective_density_of_conduction_states_at_300_K_per_cm3": 9.2e+18, "conduction_bottom_at": "Γ", "distance_to_the_next_conduction_band_eV": 1.23, "hole_mass_mₑ": 4.9, "hole_masses_by_direction_mₑ": {"at 2° from a": 2.7, "along b": 8.0, "at 2° from the normal to the ab plane": 8.7}, "hole_density_of_states_mass_mₑ": 4.4, "effective_density_of_valence_states_at_300_K_per_cm3": 2.3e+20, "valence_top_at": "zone-boundary point k = (0, 1, 0)", "distance_to_the_next_valence_band_eV": 0.06}, "structure": {"cell": {"a": 7.446, "b": 17.065, "c": 6.257, "beta": 121.49}, "sites": [["K", "4e", 0, 0.193, 0.25], ["La", "4e", 0, 0.429, 0.25], ["N", "8f", 0.2219, 0.4509, 0.7213], ["N", "8f", 0.2245, 0.3277, 0.2149], ["H", "8f", 0.1245, 0.1631, 0.7401], ["H", "8f", 0.1322, 0.0241, 0.1953], ["H", "8f", 0.1576, 0.3018, 0.0425], ["H", "8f", 0.2253, 0.4164, 0.857]], "relaxed_in": "r²SCAN", "starting_structure": "a guess, made by putting other elements into another crystal's structure, and relaxing or resizing it with learned potentials"}, "ground_state": {"method": "r²SCAN", "program": "dft", "energy_above_hull_meV_per_atom": 0, "magnetic_order": "none"}, "run_times": {"this_property": ["r²SCAN single point with band energies, 5 runs (28 atoms, 36 k-points): from 10 s (bands at 54 k-points) to 34 s (bands at 320 k-points) on 16 vCPUs (Intel Xeon), summing to 1.8 min.", "BoltzTraP2, band interpolation and Boltzmann transport (28 atoms, 5 bands, 392 irreducible k-points): 4 s on 4 vCPUs (AMD EPYC).", "Together these used 29 vCPU-minutes."]}}